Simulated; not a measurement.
{"formula": "GdAtCl2", "space_group": "C2/m", "property": "Bader charges", "method": {"name": "r²SCAN+rVV10, with Bader's analysis of the density", "program": "our DFT code", "known_error": "In our tests on over 100 crystals, our DFT code's and VASP's mean charges of an element differed by 0.01 e in the median, and by about 0.3 e at most, in perchlorates, where our DFT code's match a calculation with all the electrons."}, "notes": ["A Bader charge is not an oxidation state: in a salt it's usually smaller, and in an alloy it also counts how the atoms share the space.", "Our own script averages the atoms' charges, and gives any maximum of the density on a bond between two like atoms of a non-metal or metalloid to those atoms.", "The values leave out spin–orbit coupling.", "The remaining notes are on the crystal's structure and ground state.", "Nearly all the compounds of At from which the hull is built are copies of like elements' compounds, so a missing competing phase is likelier than usual.", "Spin–orbit coupling, left out unless a result names it, is strong in At. In our r²SCAN tests it raised four astatides' formation energies by 0.2 eV per At atom, lowered KAtF₄'s by as much, and narrowed the astatides' gaps by up to 0.9 eV.", "The gap of a halide in r²SCAN+rVV10 is typically 25 to 35% too narrow, by our tests.", "With spin–orbit coupling a gap in r²SCAN+rVV10 is usually too narrow, so it needn't be nearer the real one than the gap without.", "r²SCAN+rVV10 can choose the wrong magnetic order, or give one to a crystal that really has none."], "structure": {"cell": {"a": 6.794, "b": 13.271, "c": 6.473, "beta": 99.32}, "sites": [["Gd", "4g", 0, 0.1681, 0], ["At", "4i", 0.2291, 0, 0.2842], ["Cl", "8j", 0.2853, 0.1916, 0.7649]], "relaxed_in": "r²SCAN+rVV10", "starting_structure": "a guess, made by putting other elements into another crystal's structure, with its cell estimated from like compounds, by learned potentials and a fit to DFT's volumes"}, "values": {"mean_charges_e": {"Gd": 2.0, "At": -0.57, "Cl": -0.72}, "mean_basin_volumes_Å3": {"Gd": 17.2, "At": 56.6, "Cl": 34.1}}, "ground_state": {"method": "r²SCAN+rVV10", "program": "our DFT code", "energy_above_hull_meV_per_atom": 49, "magnetic_order": "antiferromagnetic"}, "run_times": {"this_property": ["Our DFT code, r²SCAN+rVV10 single point with Bader charges (8 atoms, 135 k-points, spin-polarised): 80 s on 16 vCPUs (Intel Xeon)."]}}